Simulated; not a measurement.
{"material": "P4₂/nmc HfO₂(100) on R-3 MgPdF₆(01-12)", "family": "junctions of semiconductors and insulators", "design": {"substrate": "MgPdF6", "film": "HfO2 P4_2/nmc", "fit": 1}, "method": "One abrupt interface between two stoichiometric slabs in vacuum, at 0 K, with the film strained to the substrate. Indices are on the axes of each space group's standard setting. Each crystal was relaxed beforehand in r²SCAN+rVV10 in VASP. The learned potential PET-MAD ranked its faces and endings, and with D3 chose the arrangement, and but for magnetic metals and some other magnets set the film's thinning and inner displacements and each slab's far face, which DFT holds as they are. r²SCAN+rVV10 in our DFT code (PAW, 480 eV, dipole correction) relaxed up to 6 Å on each side of the interface, and the same atoms of each slab alone, for up to three pairs of endings. The values are those of the pair with the highest work of separation less the cost of its two cuts, which is the potential's less what the bare slabs gain in DFT. Band edges are those of the unstrained bulk crystals in HSE06, plus any spin–orbit shift from r²SCAN in VASP, lined up by the atoms' potentials in each slab's middle, and followed to the interface along any field there.", "check_against_measurements": {"summary": "The valence offsets were compared with published measurements on 103 pairs, whatever face was measured, and the conduction offsets on 40, many of them derived from measured gaps. They were 0.91 and 0.93 eV off (root mean square). Half of the valence offsets were within 0.38 eV, but 19 missed by over 1 eV, and the worst by 3.9 eV. Sorted afterwards, those with a face that is said to be made neutral by a partly filled plane, or with a warning of a field, did no better than predicting no change, and those with a gap of over 6 eV were about 1.2 eV off. The work and the dipole are unchecked. About a fifth of the library was added after this comparison: most of its magnets, ordered alloys and semimetals, every crystal of over 24 atoms, and those with Pr, Nd or a noble gas.", "properties": {"valence offset": {"bar": "missed, with a mean error in a change of 0.92 eV, against a bar of 0.35 and 1.76 for predicting no change", "least_change_taken_as_resolved": "0.95 eV"}, "conduction offset": {"bar": "missed, with a mean error in a change of 0.70 eV, against a bar of 0.35 and 1.42 for predicting no change", "least_change_taken_as_resolved": "0.95 eV"}}}, "known_limit": "Our DFT code often warns that a k-mesh, which is shifted off Γ, lacks the crystal's symmetry. For 107 bulk crystals with that warning, the HSE06 gaps were within 0.1 eV of VASP's. Its effect on the slabs is untested.", "warnings": ["Nothing tests how far the two crystals would react in time, or whether this interface could be grown. Other faces, endings or oxygen contents can give very different values."], "caution": "Some of these results are doubtful; see the notes after them.", "substrate": {"formula": "MgPdF6", "space_group": "R-3", "lattice_lengths_A": [4.859, 4.859, 13.521], "face": "(01-12)", "cells_in_the_ending": 1, "outer_planes_before_relaxing": "F, F₂ at 1.2 Å, MgPd at 1.8 Å, F₂ at 2.3 Å (the cut goes through a plane of F₂, and leaves it partly filled, with F)", "on_the_relaxed_bare_face": "each element's outermost atom lies at a depth of 0.0 Å for F, 1.7 Å for Pd and 1.9 Å for Mg", "hse06_gap_eV": 4.24, "r2scan_rvv10_gap_without_spin_orbit_coupling_eV": 2.47, "spin_orbit_coupling_included": true, "bare_ionisation_energy_eV": 11.01, "bare_electron_affinity_eV": 6.78}, "film": {"formula": "HfO2", "space_group": "P4_2/nmc", "lattice_lengths_A": [3.564, 3.564, 5.152], "face": "(100)", "cells_in_the_ending": 1, "outer_planes_before_relaxing": "HfO₂, HfO₂ at 1.8 Å", "on_the_relaxed_bare_face": "each element's outermost atom lies at a depth of 0.0 Å for O and 0.3 Å for Hf", "note": "The lattice lengths are the unstrained crystal's, and the bare levels the strained film's.", "hse06_gap_eV": 6.3, "r2scan_rvv10_gap_without_spin_orbit_coupling_eV": 5.16, "spin_orbit_coupling_included": true, "bare_ionisation_energy_eV": 7.26, "bare_electron_affinity_eV": 0.96}, "fit": "4 cells of HfO₂(100) on 3 of MgPdF₆(01-12), with [001] along [01-1-1], in 77.4 Å² and 276 atoms; the film is strained by +3.0% and +2.2% in the plane and −1.8% along its normal", "values": {"valence_offset_eV": 2.54, "conduction_offset_eV": 4.61, "work_of_separation_J_per_m2": 0.68, "shortest_distance_across_A": 2.09, "interface_dipole_eV": -1.21, "alignment": "staggered (type II), with the lower conduction edge in MgPdF₆ and the higher valence edge in HfO₂"}, "standard_errors": {}, "definitions": {"valence_offset_eV": "The film's valence edge less the substrate's.", "conduction_offset_eV": "The film's conduction edge less the substrate's.", "work_of_separation_J_per_m2": "The energy to part the interface into two relaxed slabs, with the film still strained.", "shortest_distance_across_A": "The shortest distance between an atom of the substrate and one of the film.", "interface_dipole_eV": "How far joining raises the film's levels against the substrate's, from where a common vacuum level puts them."}, "search": ["the learned potential PET-MAD, with D3's dispersion, relaxed 32 placings, and has a work of separation of 1.17 J/m² for this one", "MgPdF₆ ends, before relaxing and in one cell of its face, in F, F₂ at 1.2 Å, MgPd at 1.8 Å, F₂ at 2.3 Å (the cut goes through a plane of F₂, and leaves it partly filled, with F)", "HfO₂ ends, before relaxing and in one cell of its face, in HfO₂, HfO₂ at 1.8 Å"], "other_endings": [], "bonding": "shortest distance across 2.09 Å (Hf–F, the film's atom first); contacts within 1.17 times their covalent radii and 0.7 Å of both atoms' shortest: Hf–F 3.9 per nm² at 2.09–2.17 Å", "structure": {"cell_A": [[0.0, 5.309, 0.0], [-14.577, 0.0, 0.0], [0.0, 0.0, 56.0]], "symbols": "F F F Mg Pd F F F F F F Mg Pd F F F F F F Mg Pd F F F F F F Mg Pd F F F F F F Mg Pd F F F F F F Mg Pd F F F F F F Mg Pd F F F F F F Mg Pd F F F F F F Mg Pd F F F F F F Mg Pd F F F F F F Mg Pd F F F F F F Mg Pd F F F F F F Mg Pd F F F F F F Mg Pd F F F F F F Mg Pd F F F F F F Mg Pd F F F F F F Mg Pd F F F F F F Mg Pd F F F Hf O O Hf O O Hf O O Hf O O Hf O O Hf O O Hf O O Hf O O Hf O O Hf O O Hf O O Hf O O Hf O O Hf O O Hf O O Hf O O Hf O O Hf O O Hf O O Hf O O Hf O O Hf O O Hf O O Hf O O Hf O O Hf O O Hf O O Hf O O Hf O O Hf O O Hf O O Hf O O Hf O O Hf O O Hf O O Hf O O Hf O O Hf O O Hf O O Hf O O Hf O O Hf O O Hf O O Hf O O", "substrate_atoms": 144, "positions_from_the_learned_potential_A": [[-5.55, 2.33, 7.43], [-8.17, 3.16, 8.61], [-8.84, 0.51, 8.61], [-7.37, 4.76, 9.36], [-9.71, 2.14, 9.14], [-5.69, 3.79, 9.66], [-6.39, 1.12, 9.65], [-9.0, 1.93, 10.96], [-8.09, 4.59, 11.13], [-5.76, 0.05, 12.27], [-6.48, 2.74, 12.29], [-9.71, 1.72, 12.81], [-7.3, 4.38, 12.86], [-8.11, 0.71, 13.39], [-8.84, 3.4, 13.4], [-6.55, 4.15, 14.61], [-5.59, 1.51, 14.67], [-8.16, 2.26, 15.88], [-8.9, 4.95, 15.89], [-7.29, 3.95, 16.43], [-9.72, 1.29, 16.43], [-5.68, 2.94, 16.96], [-6.42, 0.32, 16.97], [-8.98, 1.07, 18.18], [-8.02, 3.74, 18.24], [-5.73, 4.49, 19.45], [-6.47, 1.87, 19.46], [-9.72, 0.86, 20.0], [-7.29, 3.52, 20.0], [-8.11, 5.16, 20.53], [-8.84, 2.54, 20.55], [-6.55, 3.29, 21.75], [-5.59, 0.65, 21.82], [-8.16, 1.4, 23.02], [-8.9, 4.09, 23.04], [-7.27, 3.09, 23.55], [-9.71, 0.43, 23.55], [-5.69, 2.06, 24.17], [-6.39, 4.75, 24.18], [-8.9, 0.21, 25.28], [-7.94, 2.96, 25.48], [-5.88, 3.68, 27.17], [-6.52, 1.02, 26.9], [-9.81, 5.26, 26.91], [-7.5, 2.63, 27.31], [-8.43, 4.23, 27.86], [-9.1, 1.62, 27.61], [-7.26, 2.23, 29.18], [-0.69, 2.33, 7.43], [-3.31, 3.16, 8.61], [-3.98, 0.51, 8.61], [-2.51, 4.76, 9.36], [-4.85, 2.14, 9.14], [-0.84, 3.79, 9.66], [-1.54, 1.12, 9.65], [-4.14, 1.93, 10.96], [-3.23, 4.59, 11.13], [-0.9, 0.05, 12.27], [-1.62, 2.74, 12.29], [-4.85, 1.72, 12.81], [-2.44, 4.38, 12.86], [-3.25, 0.71, 13.39], [-3.99, 3.4, 13.4], [-1.69, 4.15, 14.61], [-0.74, 1.51, 14.67], [-3.3, 2.26, 15.88], [-4.04, 4.95, 15.89], [-2.43, 3.95, 16.43], [-4.86, 1.29, 16.43], [-0.82, 2.94, 16.96], [-1.56, 0.32, 16.97], [-4.12, 1.07, 18.18], [-3.17, 3.74, 18.24], [-0.87, 4.49, 19.45], [-1.61, 1.87, 19.46], [-4.86, 0.86, 20.0], [-2.43, 3.52, 20.0], [-3.25, 5.16, 20.53], [-3.99, 2.54, 20.55], [-1.69, 3.29, 21.75], [-0.74, 0.65, 21.82], [-3.3, 1.4, 23.02], [-4.04, 4.09, 23.04], [-2.43, 3.08, 23.55], [-4.86, 0.43, 23.57], [-0.86, 2.05, 24.16], [-1.55, 4.74, 24.17], [-4.14, 0.18, 25.36], [-3.29, 2.8, 25.65], [-0.95, 3.61, 26.63], [-1.65, 0.94, 26.81], [-4.82, 0.04, 27.14], [-2.42, 2.62, 27.34], [-3.31, 4.25, 27.9], [-3.94, 1.6, 28.07], [-1.24, 2.48, 28.95], [-10.4, 2.33, 7.43], [-13.02, 3.16, 8.61], [-13.7, 0.51, 8.61], [-12.23, 4.76, 9.36], [-14.57, 2.14, 9.14], [-10.55, 3.79, 9.66], [-11.25, 1.12, 9.65], [-13.86, 1.93, 10.96], [-12.95, 4.59, 11.13], [-10.62, 0.05, 12.27], [-11.34, 2.74, 12.29], [-14.57, 1.72, 12.81], [-12.16, 4.38, 12.86], [-12.97, 0.71, 13.39], [-13.7, 3.4, 13.4], [-11.41, 4.15, 14.61], [-10.45, 1.51, 14.67], [-13.02, 2.26, 15.88], [-13.76, 4.95, 15.89], [-12.15, 3.95, 16.43], [-14.58, 1.29, 16.43], [-10.54, 2.94, 16.96], [-11.27, 0.32, 16.97], [-13.84, 1.07, 18.18], [-12.88, 3.74, 18.24], [-10.59, 4.49, 19.45], [-11.33, 1.87, 19.46], [-14.58, 0.86, 20.0], [-12.15, 3.52, 20.0], [-12.97, 5.16, 20.53], [-13.7, 2.54, 20.55], [-11.41, 3.29, 21.75], [-10.45, 0.65, 21.82], [-13.02, 1.4, 23.02], [-13.76, 4.09, 23.04], [-12.14, 3.09, 23.54], [-0.0, 0.43, 23.55], [-10.55, 2.06, 24.15], [-11.25, 4.74, 24.17], [-13.77, 0.2, 25.28], [-12.99, 2.84, 25.44], [-10.74, 3.6, 26.66], [-11.47, 0.91, 26.66], [-14.55, 5.26, 26.97], [-12.27, 2.58, 27.18], [-13.12, 4.2, 27.79], [-13.76, 1.54, 27.77], [-11.5, 2.34, 28.95], [-7.97, 2.7, 48.24], [-9.79, 3.82, 48.57], [-9.79, 1.37, 48.52], [-9.79, 5.29, 47.04], [-7.97, 4.12, 46.78], [-7.97, 1.4, 46.72], [-7.97, 2.21, 44.82], [-9.79, 3.11, 44.81], [-9.79, 0.48, 45.0], [-9.79, 4.77, 43.19], [-7.97, 3.77, 43.19], [-7.97, 1.1, 43.19], [-7.97, 2.15, 41.44], [-9.79, 3.15, 41.44], [-9.79, 0.51, 41.44], [-9.79, 4.77, 39.69], [-7.97, 3.77, 39.69], [-7.97, 1.1, 39.69], [-7.97, 2.15, 37.94], [-9.79, 3.15, 37.94], [-9.79, 0.51, 37.94], [-9.79, 4.77, 36.19], [-7.97, 3.77, 36.19], [-7.97, 1.1, 36.19], [-7.98, 2.14, 34.45], [-9.8, 3.06, 34.58], [-9.77, 0.44, 34.38], [-9.85, 5.16, 32.36], [-8.07, 4.02, 32.59], [-7.91, 1.3, 32.57], [-8.19, 2.61, 31.07], [-9.9, 3.72, 30.82], [-9.83, 1.23, 30.89], [-11.61, 2.7, 48.24], [-13.43, 3.82, 48.57], [-13.44, 1.37, 48.52], [-13.43, 5.29, 47.04], [-11.61, 4.12, 46.78], [-11.61, 1.4, 46.72], [-11.62, 2.21, 44.82], [-13.44, 3.11, 44.81], [-13.43, 0.48, 45.0], [-13.44, 4.77, 43.19], [-11.61, 3.77, 43.19], [-11.61, 1.1, 43.19], [-11.61, 2.15, 41.44], [-13.44, 3.15, 41.44], [-13.44, 0.51, 41.44], [-13.44, 4.77, 39.69], [-11.61, 3.77, 39.69], [-11.61, 1.1, 39.69], [-11.61, 2.15, 37.94], [-13.44, 3.15, 37.94], [-13.44, 0.51, 37.94], [-13.44, 4.77, 36.19], [-11.61, 3.77, 36.19], [-11.61, 1.1, 36.19], [-11.63, 2.19, 34.49], [-13.44, 3.06, 34.6], [-13.43, 0.43, 34.4], [-13.48, 5.13, 32.36], [-11.66, 3.97, 32.62], [-11.65, 1.27, 32.66], [-11.73, 2.54, 31.05], [-13.51, 3.65, 30.84], [-13.45, 1.16, 30.86], [-0.68, 2.7, 48.24], [-2.5, 3.82, 48.57], [-2.5, 1.37, 48.52], [-2.5, 5.29, 47.04], [-0.68, 4.12, 46.78], [-0.68, 1.4, 46.72], [-0.68, 2.21, 44.82], [-2.5, 3.11, 44.81], [-2.5, 0.48, 45.0], [-2.5, 4.77, 43.19], [-0.68, 3.77, 43.19], [-0.68, 1.1, 43.19], [-0.68, 2.15, 41.44], [-2.5, 3.15, 41.44], [-2.5, 0.51, 41.44], [-2.5, 4.77, 39.69], [-0.68, 3.77, 39.69], [-0.68, 1.1, 39.69], [-0.68, 2.15, 37.94], [-2.5, 3.15, 37.94], [-2.5, 0.51, 37.94], [-2.5, 4.77, 36.19], [-0.68, 3.77, 36.19], [-0.68, 1.1, 36.19], [-0.69, 2.15, 34.48], [-2.5, 3.05, 34.62], [-2.37, 0.39, 34.43], [-2.5, 5.02, 32.44], [-0.68, 3.91, 32.65], [-0.66, 1.23, 32.65], [-0.74, 2.49, 31.05], [-2.56, 3.52, 30.97], [-2.51, 1.04, 30.94], [-4.32, 2.7, 48.24], [-6.15, 3.82, 48.57], [-6.15, 1.37, 48.52], [-6.15, 5.29, 47.04], [-4.32, 4.12, 46.78], [-4.33, 1.4, 46.72], [-4.33, 2.21, 44.82], [-6.15, 3.11, 44.81], [-6.15, 0.48, 45.0], [-6.15, 4.77, 43.19], [-4.33, 3.77, 43.19], [-4.33, 1.1, 43.19], [-4.33, 2.15, 41.44], [-6.15, 3.15, 41.44], [-6.15, 0.51, 41.44], [-6.15, 4.77, 39.69], [-4.33, 3.77, 39.69], [-4.33, 1.1, 39.69], [-4.33, 2.15, 37.94], [-6.15, 3.15, 37.94], [-6.15, 0.51, 37.94], [-6.15, 4.77, 36.19], [-4.33, 3.77, 36.19], [-4.33, 1.1, 36.19], [-4.36, 2.25, 34.52], [-6.19, 3.12, 34.55], [-6.21, 0.46, 34.42], [-6.08, 4.95, 32.42], [-4.3, 3.85, 32.78], [-4.23, 1.17, 32.84], [-4.3, 2.28, 31.19], [-6.15, 3.28, 31.14], [-5.6, 0.7, 30.84]], "relaxed_positions_A": [[-5.55, 2.33, 7.43], [-8.17, 3.16, 8.61], [-8.84, 0.51, 8.61], [-7.37, 4.76, 9.36], [-9.71, 2.14, 9.14], [-5.69, 3.79, 9.66], [-6.39, 1.12, 9.65], [-9.0, 1.93, 10.96], [-8.09, 4.59, 11.13], [-5.76, 0.05, 12.27], [-6.48, 2.74, 12.29], [-9.71, 1.72, 12.81], [-7.3, 4.38, 12.86], [-8.11, 0.71, 13.39], [-8.84, 3.4, 13.4], [-6.55, 4.15, 14.61], [-5.59, 1.51, 14.67], [-8.16, 2.26, 15.88], [-8.9, 4.95, 15.89], [-7.29, 3.95, 16.43], [-9.72, 1.29, 16.43], [-5.68, 2.94, 16.96], [-6.42, 0.32, 16.97], [-8.98, 1.07, 18.18], [-8.02, 3.74, 18.24], [-5.73, 4.49, 19.45], [-6.47, 1.87, 19.46], [-9.72, 0.86, 20.0], [-7.29, 3.52, 20.0], [-8.11, 5.16, 20.53], [-8.84, 2.54, 20.55], [-6.55, 3.29, 21.75], [-5.59, 0.65, 21.82], [-8.16, 1.4, 23.02], [-8.9, 4.09, 23.04], [-7.28, 3.09, 23.59], [-9.71, 0.43, 23.55], [-5.68, 2.06, 24.13], [-6.39, 4.77, 24.15], [-8.93, 0.21, 25.28], [-7.91, 2.99, 25.45], [-5.81, 3.67, 27.17], [-6.48, 1.0, 26.83], [-9.77, 5.26, 26.99], [-7.46, 2.63, 27.3], [-8.39, 4.24, 27.89], [-9.08, 1.63, 27.58], [-7.19, 2.16, 29.14], [-0.69, 2.33, 7.43], [-3.31, 3.16, 8.61], [-3.98, 0.51, 8.61], [-2.51, 4.76, 9.36], [-4.85, 2.14, 9.14], [-0.84, 3.79, 9.66], [-1.54, 1.12, 9.65], [-4.14, 1.93, 10.96], [-3.23, 4.59, 11.13], [-0.9, 0.05, 12.27], [-1.62, 2.74, 12.29], [-4.85, 1.72, 12.81], [-2.44, 4.38, 12.86], [-3.25, 0.71, 13.39], [-3.99, 3.4, 13.4], [-1.69, 4.15, 14.61], [-0.74, 1.51, 14.67], [-3.3, 2.26, 15.88], [-4.04, 4.95, 15.89], [-2.43, 3.95, 16.43], [-4.86, 1.29, 16.43], [-0.82, 2.94, 16.96], [-1.56, 0.32, 16.97], [-4.12, 1.07, 18.18], [-3.17, 3.74, 18.24], [-0.87, 4.49, 19.45], [-1.61, 1.87, 19.46], [-4.86, 0.86, 20.0], [-2.43, 3.52, 20.0], [-3.25, 5.16, 20.53], [-3.99, 2.54, 20.55], [-1.69, 3.29, 21.75], [-0.74, 0.65, 21.82], [-3.3, 1.4, 23.02], [-4.04, 4.09, 23.04], [-2.46, 3.07, 23.66], [-4.85, 0.43, 23.57], [-0.82, 2.06, 24.12], [-1.55, 4.77, 24.13], [-4.14, 0.19, 25.34], [-3.24, 2.83, 25.48], [-0.89, 3.62, 26.59], [-1.6, 0.95, 26.77], [-4.78, 0.04, 27.18], [-2.39, 2.62, 27.31], [-3.26, 4.27, 27.86], [-3.93, 1.61, 28.05], [-1.11, 2.5, 28.94], [-10.4, 2.33, 7.43], [-13.02, 3.16, 8.61], [-13.7, 0.51, 8.61], [-12.23, 4.76, 9.36], [-14.57, 2.14, 9.14], [-10.55, 3.79, 9.66], [-11.25, 1.12, 9.65], [-13.86, 1.93, 10.96], [-12.95, 4.59, 11.13], [-10.62, 0.05, 12.27], [-11.34, 2.74, 12.29], [-14.57, 1.72, 12.81], [-12.16, 4.38, 12.86], [-12.97, 0.71, 13.39], [-13.7, 3.4, 13.4], [-11.41, 4.15, 14.61], [-10.45, 1.51, 14.67], [-13.02, 2.26, 15.88], [-13.76, 4.95, 15.89], [-12.15, 3.95, 16.43], [-14.58, 1.29, 16.43], [-10.54, 2.94, 16.96], [-11.27, 0.32, 16.97], [-13.84, 1.07, 18.18], [-12.88, 3.74, 18.24], [-10.59, 4.49, 19.45], [-11.33, 1.87, 19.46], [-14.58, 0.86, 20.0], [-12.15, 3.52, 20.0], [-12.97, 5.16, 20.53], [-13.7, 2.54, 20.55], [-11.41, 3.29, 21.75], [-10.45, 0.65, 21.82], [-13.02, 1.4, 23.02], [-13.76, 4.09, 23.04], [-12.15, 3.08, 23.58], [0.0, 0.43, 23.56], [-10.53, 2.07, 24.11], [-11.25, 4.76, 24.13], [-13.79, 0.2, 25.28], [-12.94, 2.85, 25.39], [-10.68, 3.6, 26.6], [-11.41, 0.91, 26.6], [-14.54, 5.25, 27.02], [-12.21, 2.58, 27.15], [-13.04, 4.22, 27.76], [-13.71, 1.55, 27.72], [-11.42, 2.32, 28.89], [-7.96, 2.65, 48.17], [-9.78, 3.77, 48.51], [-9.78, 1.33, 48.46], [-9.78, 5.24, 46.98], [-7.96, 4.07, 46.72], [-7.96, 1.35, 46.66], [-7.96, 2.16, 44.76], [-9.78, 3.06, 44.75], [-9.78, 0.43, 44.93], [-9.78, 4.72, 43.13], [-7.96, 3.72, 43.13], [-7.96, 1.05, 43.13], [-7.96, 2.1, 41.38], [-9.78, 3.1, 41.38], [-9.78, 0.46, 41.38], [-9.78, 4.72, 39.63], [-7.96, 3.72, 39.63], [-7.96, 1.05, 39.63], [-7.96, 2.1, 37.88], [-9.78, 3.1, 37.87], [-9.78, 0.46, 37.88], [-9.78, 4.72, 36.12], [-7.96, 3.72, 36.12], [-7.96, 1.05, 36.12], [-7.97, 2.12, 34.44], [-9.78, 3.06, 34.48], [-9.75, 0.45, 34.31], [-9.83, 5.2, 32.3], [-8.04, 4.07, 32.5], [-7.89, 1.34, 32.51], [-8.15, 2.64, 31.02], [-9.86, 3.76, 30.74], [-9.82, 1.28, 30.82], [-11.6, 2.65, 48.17], [-13.42, 3.77, 48.51], [-13.42, 1.33, 48.46], [-13.42, 5.24, 46.98], [-11.6, 4.07, 46.72], [-11.6, 1.35, 46.66], [-11.6, 2.16, 44.76], [-13.43, 3.06, 44.75], [-13.42, 0.43, 44.93], [-13.43, 4.72, 43.13], [-11.6, 3.72, 43.13], [-11.6, 1.05, 43.13], [-11.6, 2.1, 41.38], [-13.43, 3.1, 41.38], [-13.43, 0.46, 41.38], [-13.43, 4.72, 39.63], [-11.6, 3.72, 39.63], [-11.6, 1.05, 39.63], [-11.6, 2.1, 37.88], [-13.43, 3.1, 37.87], [-13.43, 0.46, 37.88], [-13.43, 4.72, 36.12], [-11.6, 3.72, 36.12], [-11.6, 1.05, 36.12], [-11.6, 2.17, 34.46], [-13.42, 3.04, 34.5], [-13.44, 0.41, 34.32], [-13.46, 5.15, 32.31], [-11.63, 4.01, 32.54], [-11.64, 1.3, 32.59], [-11.66, 2.58, 31.02], [-13.46, 3.67, 30.76], [-13.44, 1.19, 30.78], [-0.67, 2.65, 48.17], [-2.49, 3.77, 48.51], [-2.49, 1.33, 48.46], [-2.49, 5.24, 46.98], [-0.67, 4.07, 46.72], [-0.67, 1.35, 46.66], [-0.67, 2.16, 44.76], [-2.49, 3.06, 44.75], [-2.49, 0.43, 44.93], [-2.49, 4.72, 43.13], [-0.67, 3.72, 43.13], [-0.67, 1.05, 43.13], [-0.67, 2.1, 41.38], [-2.49, 3.1, 41.38], [-2.49, 0.46, 41.38], [-2.49, 4.72, 39.63], [-0.67, 3.72, 39.63], [-0.67, 1.05, 39.63], [-0.67, 2.1, 37.88], [-2.49, 3.1, 37.87], [-2.49, 0.46, 37.88], [-2.49, 4.72, 36.12], [-0.67, 3.72, 36.12], [-0.67, 1.05, 36.12], [-0.67, 2.12, 34.45], [-2.49, 3.02, 34.51], [-2.37, 0.36, 34.35], [-2.49, 5.03, 32.39], [-0.66, 3.95, 32.54], [-0.66, 1.25, 32.57], [-0.66, 2.52, 30.99], [-2.55, 3.53, 30.88], [-2.52, 1.04, 30.85], [-4.31, 2.65, 48.17], [-6.14, 3.77, 48.51], [-6.14, 1.33, 48.46], [-6.14, 5.24, 46.98], [-4.31, 4.07, 46.72], [-4.32, 1.35, 46.66], [-4.32, 2.16, 44.76], [-6.14, 3.06, 44.75], [-6.14, 0.43, 44.93], [-6.14, 4.72, 43.13], [-4.32, 3.72, 43.13], [-4.32, 1.05, 43.13], [-4.32, 2.1, 41.38], [-6.14, 3.1, 41.38], [-6.14, 0.46, 41.38], [-6.14, 4.72, 39.63], [-4.32, 3.72, 39.63], [-4.32, 1.05, 39.63], [-4.32, 2.1, 37.88], [-6.14, 3.1, 37.87], [-6.14, 0.46, 37.88], [-6.14, 4.72, 36.12], [-4.32, 3.72, 36.12], [-4.32, 1.05, 36.12], [-4.36, 2.22, 34.48], [-6.18, 3.12, 34.43], [-6.19, 0.46, 34.35], [-6.07, 4.98, 32.4], [-4.28, 3.86, 32.69], [-4.24, 1.17, 32.76], [-4.28, 2.33, 31.14], [-6.12, 3.34, 31.03], [-5.65, 0.76, 30.77]], "largest_force_eV_per_A": 0.027}, "notes_on_the_results": {"warnings": ["MgPdF₆'s bare levels, and so the dipole, are those of its partly filled plane, and may be far from a real surface's. So may the line-up, where the crystals hardly bond.", "The slab of HfO₂ carries a field, by which its levels are put 0.20 eV higher at the interface than in its middle. The values are less sure for that.", "The joined cell has next to no gap in r²SCAN, so the offsets depend on how the states there are filled."]}, "run_times": ["structure search with the learned potential PET-MAD and D3 (276 atoms): 544 s on 16 vCPUs (Intel Xeon).", "r²SCAN+rVV10 potentials and edges of a bulk crystal in our DFT code, 2 runs (6 to 8 atoms): 4 to 14 s each on 16 vCPUs (AMD EPYC, Intel Xeon).", "HSE06 band edges of a bulk crystal in our DFT code, 2 runs (6 to 8 atoms): 7 to 21 s each on 16 vCPUs (AMD EPYC, Intel Xeon).", "r²SCAN+rVV10 relaxation of a slab in our DFT code, 5 runs (132 to 276 atoms): 150 to 4,072 s each on 16 vCPUs (AMD EPYC, Intel Xeon).", "r²SCAN+rVV10 single point of a slab in our DFT code, 3 runs (132 to 276 atoms): 90 to 1,665 s each on 16 vCPUs (Intel Xeon)."]}